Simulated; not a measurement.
{"formula": "V6Mo5Sn", "space_group": "Immm", "property": "orbital make-up of the electronic states", "method": {"name": "r²SCAN, with Löwdin's projections of the states", "program": "our DFT code", "known_error": "In our tests on 61 crystals, our DFT code and VASP agreed within 0.05 eV on a centre and 1 point on a share nine times in ten, but another choice of orbitals often changes a share by 10 to 60% of itself, and typically moves a centre by 0.1 eV, or by 0.3 for an early metal's d and 0.7 for a metal's p."}, "notes": ["Our DFT code projects the states on free atoms' orbitals, made orthogonal by Löwdin's method, and our own script averages over energy, so counts and shares are approximate.", "A shell's centre is the mean energy of the middle 80% of its filled states, over all its element's atoms, and its marks are the means around their 10% and 90% points. Its count includes its share of the bonds, so a formally empty shell has one too.", "Energies are from the Fermi level, and states are counted down to −17 eV. A shell may have gaps between its marks, so its centre is a mean and needn't be a level. Weight in a distant band can pull a mark far out, and the centre too.", "Densities of states are of both spins, and are converged to about 5%, except beside narrow peaks and in dips. Those at the Fermi level are averaged over about 0.1 eV, so beside a steep edge they take in its tail.", "The rest of the states lies in shells that aren't named, such as most elements' outer s, or in no orbital, as between the atoms. Most metals' empty p shells aren't projected on, so their neighbours' counts and shares take in part of that weight.", "These states are calculated without spin–orbit coupling, which would split Sn 5p."], "values": {"filled_shells": {"V 3d": {"electrons_per_atom": 3.9, "centre_eV": -1.77, "lower_mark_eV": -3.7, "upper_mark_eV": -0.4}, "Mo 4d": {"electrons_per_atom": 5.4, "centre_eV": -2.26, "lower_mark_eV": -3.9, "upper_mark_eV": -0.7}, "Sn 5s": {"electrons_per_atom": 1.3, "centre_eV": -8.84, "lower_mark_eV": -9.5, "upper_mark_eV": -4.2}, "Sn 5p": {"electrons_per_atom": 3.1, "centre_eV": -3.81, "lower_mark_eV": -5.5, "upper_mark_eV": -1.3}}, "states_at_the_fermi_level_per_eV_per_atom": 0.7, "mean_states_per_eV_per_atom_in_ranges_from_the_fermi_level": {"−1.5 to 0 eV": 1.13, "−0.3 to 0 eV": 0.83, "0 to 0.3 eV": 0.61, "0 to 1.5 eV": 0.73}, "shares_at_the_fermi_level_percent": {"V 3d": 57, "Mo 4d": 22, "Sn 5p": 3, "the rest": 17}, "states_at_the_fermi_level_per_eV_per_atom_of_its_element": {"V 3d": 0.8, "Mo 4d": 0.37, "Sn 5s": 0.04, "Sn 5p": 0.22}}, "structure": {"cell": {"a": 4.353, "b": 6.198, "c": 13.088}, "sites": [["V", "4g", 0, 0.2295, 0], ["V", "8l", 0, 0.257, 0.3279], ["Mo", "2b", 0, 0.5, 0.5], ["Mo", "4i", 0, 0, 0.169], ["Mo", "4j", 0.5, 0, 0.3387], ["Sn", "2c", 0.5, 0.5, 0]], "relaxed_in": "r²SCAN", "starting_structure": "a guess, made by putting other elements into another crystal's structure, and relaxing or resizing it with learned potentials"}, "ground_state": {"method": "r²SCAN", "program": "our DFT code", "energy_above_hull_meV_per_atom": 26, "magnetic_order": "none"}, "notes_on_the_results": {"notes": ["Within 1.5 eV of the Fermi level the density of states, per eV and atom and averaged over about 0.1 eV, is highest (1.37) at −0.85 eV. Within 1.5 eV of the Fermi level it is lowest (0.55) at +1.05 eV."]}, "run_times": {"this_property": ["Our DFT code, r²SCAN single point with density of states (12 atoms, 9×9×9 k-mesh, 16×16×16 k-mesh for the density of states): 66 s on 16 vCPUs (AMD EPYC)."]}}